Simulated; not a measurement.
{"material": "P4₂/nmc ZrO₂(101) on P-3m1 HfS₂(0001)", "family": "junctions of semiconductors and insulators", "design": {"substrate": "HfS2", "film": "ZrO2 P4_2/nmc", "fit": 1}, "method": "One abrupt interface between two stoichiometric slabs in vacuum, at 0 K, with the film strained to the substrate. Each crystal was relaxed beforehand in r²SCAN+rVV10 in VASP. The learned potential PET-MAD ranked its faces and endings, and with D3 chose the arrangement, and but for a ferromagnet set the film's thinning and inner displacements and each slab's far face, which DFT holds as they are. r²SCAN+rVV10 in our DFT code (PAW, 480 eV, dipole correction) relaxed up to 6 Å on each side of the interface, and the same atoms of each slab alone, for up to three pairs of endings. The values are those of the pair with the highest work of separation less what its two cuts cost in the potential. Band edges are those of the unstrained bulk crystals in HSE06, plus any spin–orbit shift from r²SCAN in VASP, lined up by the atoms' potentials in each slab's middle, and followed to the interface along any field there.", "check_against_measurements": {"summary": "The valence offsets were compared with published measurements on 103 pairs, whatever face was measured, and the conduction offsets on 40, many of them derived from measured gaps. They were 0.91 and 0.93 eV off (root mean square). Half of the valence offsets were within 0.38 eV, but 19 missed by over 1 eV, and the worst by 3.9 eV. Sorted afterwards, those with a face that is said to be made neutral by a partly filled plane, or with a warning of a field, did no better than predicting no change, and those with a gap of over 6 eV were about 1.2 eV off. The work and the dipole are unchecked. About a fifth of the library was added after this comparison: most of its magnets, ordered alloys and semimetals, every crystal of over 24 atoms, and those with Pr, Nd or a noble gas.", "properties": {"valence offset": {"bar": "missed, with a mean error in a change of 0.92 eV, against a bar of 0.35 and 1.76 for predicting no change", "least_change_taken_as_resolved": "0.95 eV"}, "conduction offset": {"bar": "missed, with a mean error in a change of 0.70 eV, against a bar of 0.35 and 1.42 for predicting no change", "least_change_taken_as_resolved": "0.95 eV"}}}, "warnings": ["Nothing tests whether the two crystals would react, or whether this interface could be grown. Other faces, endings or oxygen contents can give very different values."], "substrate": {"formula": "HfS2", "space_group": "P-3m1", "lattice_lengths_A": [3.63, 3.63, 5.885], "face": "(0001)", "cells_in_the_ending": 1, "outer_planes_before_relaxing": "S, Hf at 1.4 Å, S at 2.9 Å", "hse06_gap_eV": 1.85, "spin_orbit_coupling_included": true, "bare_ionisation_energy_eV": 6.81, "bare_electron_affinity_eV": 4.96}, "film": {"formula": "ZrO2", "space_group": "P4_2/nmc", "lattice_lengths_A": [3.596, 3.596, 5.201], "face": "(101)", "cells_in_the_ending": 1, "outer_planes_before_relaxing": "O₂, Zr₂ at 0.9 Å, O₂ at 1.6 Å, O₂ at 3.1 Å", "hse06_gap_eV": 5.69, "spin_orbit_coupling_included": true, "bare_ionisation_energy_eV": 8.25, "bare_electron_affinity_eV": 2.56}, "fit": "1 cell of ZrO₂(101) on 2 of HfS₂(0001), with [010] along [11-20], in 22.8 Å² and 66 atoms; the film is strained by +0.9% and −0.6% in the plane and +0.3% along its normal", "values": {"valence_offset_eV": -0.77, "conduction_offset_eV": 3.08, "work_of_separation_J_per_m2": 0.43, "shortest_distance_across_A": 3.13, "interface_dipole_eV": 0.67, "alignment": "straddling (type I), with the lower conduction edge in HfS₂ and the higher valence edge in HfS₂"}, "standard_errors": {}, "definitions": {"valence_offset_eV": "The film's valence edge less the substrate's.", "conduction_offset_eV": "The film's conduction edge less the substrate's.", "work_of_separation_J_per_m2": "The energy to part the interface into two relaxed slabs, with the film still strained.", "shortest_distance_across_A": "The shortest distance between an atom of the substrate and one of the film.", "interface_dipole_eV": "How far joining raises the film's levels against the substrate's, from where a common vacuum level puts them."}, "search": ["the learned potential PET-MAD, with D3's dispersion, relaxed 32 placings, and has a work of separation of 0.56 J/m² for this one", "HfS₂ ends, before relaxing and in one cell of its face, in S, Hf at 1.4 Å, S at 2.9 Å", "ZrO₂ ends, before relaxing and in one cell of its face, in O₂, Zr₂ at 0.9 Å, O₂ at 1.6 Å, O₂ at 3.1 Å"], "other_endings": [], "bonding": "shortest distance across 3.13 Å (O–S, the film's atom first); contacts within 1.17 times their covalent radii and 0.7 Å of both atoms' shortest: Zr–S 4.4 per nm² at 3.25 Å", "structure": {"cell_A": [[3.63, 0.0, 0.0], [0.0, 6.287, 0.0], [0.0, 0.0, 56.0]], "symbols": "S Hf S S Hf S S Hf S S Hf S S Hf S S Hf S S Hf S S Hf S O O Zr Zr O O O O Zr Zr O O O O Zr Zr O O O O Zr Zr O O O O Zr Zr O O O O Zr Zr O O O O Zr Zr O O", "substrate_atoms": 24, "positions_from_the_learned_potential_A": [[1.81, 1.04, 6.85], [3.62, 6.27, 8.28], [3.63, 2.09, 9.72], [1.81, 1.05, 12.73], [0.0, 0.0, 14.17], [-0.0, 2.1, 15.6], [1.81, 1.05, 18.62], [0.0, 0.0, 20.05], [-0.0, 2.1, 21.49], [1.83, 1.1, 24.47], [0.02, 0.02, 25.86], [0.02, 2.09, 27.37], [3.63, 4.18, 6.85], [1.81, 3.13, 8.28], [1.81, 5.23, 9.72], [3.63, 4.19, 12.73], [1.81, 3.14, 14.17], [1.81, 5.24, 15.6], [3.63, 4.19, 18.62], [1.81, 3.14, 20.05], [1.81, 5.24, 21.49], [0.02, 4.19, 24.5], [1.84, 3.17, 25.95], [1.83, 5.3, 27.32], [3.41, 3.54, 49.15], [1.83, 0.74, 48.87], [1.98, 4.8, 48.17], [3.61, 1.71, 48.27], [0.08, 5.6, 47.58], [1.7, 2.93, 47.34], [3.54, 1.5, 46.21], [1.87, 5.06, 45.91], [1.84, 2.78, 45.29], [0.06, 5.92, 45.32], [0.02, 3.62, 44.72], [1.77, 0.91, 44.42], [3.63, 5.76, 43.25], [1.81, 3.07, 42.94], [1.81, 0.76, 42.36], [3.63, 3.89, 42.35], [3.63, 1.59, 41.77], [1.81, 5.19, 41.46], [3.63, 3.72, 40.28], [1.81, 1.04, 39.98], [1.81, 5.02, 39.39], [3.63, 1.86, 39.38], [3.63, 5.85, 38.8], [1.81, 3.16, 38.49], [3.63, 1.69, 37.32], [1.81, 5.29, 37.01], [1.81, 2.98, 36.42], [3.63, 6.11, 36.42], [3.63, 3.81, 35.84], [1.81, 1.12, 35.52], [0.02, 5.97, 34.36], [1.8, 3.26, 34.07], [1.77, 0.95, 33.44], [3.61, 4.1, 33.48], [3.59, 1.82, 32.87], [1.86, 5.37, 32.58], [0.07, 3.95, 31.44], [1.76, 1.27, 31.2], [1.81, 5.17, 30.51], [3.52, 2.08, 30.58], [3.62, 6.13, 29.96], [1.94, 3.32, 29.7]], "relaxed_positions_A": [[1.81, 1.04, 6.85], [3.62, 6.27, 8.28], [3.63, 2.09, 9.72], [1.81, 1.05, 12.73], [0.0, 0.0, 14.17], [0.0, 2.1, 15.6], [1.81, 1.05, 18.62], [0.0, 0.0, 20.05], [0.0, 2.1, 21.49], [1.83, 1.09, 24.45], [0.02, 0.02, 25.86], [0.02, 2.09, 27.36], [3.63, 4.18, 6.85], [1.81, 3.13, 8.28], [1.81, 5.23, 9.72], [3.63, 4.19, 12.73], [1.81, 3.14, 14.17], [1.81, 5.24, 15.6], [3.63, 4.19, 18.62], [1.81, 3.14, 20.05], [1.81, 5.24, 21.49], [0.02, 4.19, 24.48], [1.83, 3.16, 25.94], [1.83, 5.29, 27.31], [3.41, 3.55, 49.19], [1.82, 0.74, 48.91], [1.97, 4.8, 48.21], [3.6, 1.72, 48.31], [0.07, 5.61, 47.62], [1.69, 2.93, 47.38], [3.54, 1.5, 46.25], [1.87, 5.07, 45.95], [1.83, 2.78, 45.33], [0.06, 5.93, 45.36], [0.01, 3.62, 44.76], [1.76, 0.91, 44.46], [3.62, 5.76, 43.29], [1.81, 3.07, 42.98], [1.8, 0.77, 42.39], [3.62, 3.9, 42.39], [3.62, 1.6, 41.81], [1.81, 5.19, 41.49], [3.62, 3.73, 40.32], [1.81, 1.04, 40.02], [1.8, 5.02, 39.43], [3.62, 1.86, 39.42], [3.62, 5.85, 38.84], [1.81, 3.16, 38.53], [3.62, 1.69, 37.36], [1.81, 5.3, 37.05], [1.8, 2.99, 36.46], [3.62, 6.12, 36.46], [3.62, 3.82, 35.88], [1.81, 1.13, 35.56], [0.01, 5.98, 34.39], [1.8, 3.25, 34.1], [1.77, 0.95, 33.49], [3.61, 4.1, 33.52], [3.59, 1.82, 32.89], [1.84, 5.36, 32.63], [0.04, 3.96, 31.47], [1.77, 1.24, 31.23], [1.82, 5.16, 30.56], [3.53, 2.08, 30.64], [3.61, 6.13, 29.98], [1.91, 3.3, 29.73]], "largest_force_eV_per_A": 0.073}, "run_times": ["structure search with the learned potential PET-MAD and D3 (66 atoms): 166 s on 16 vCPUs (AMD EPYC).", "r²SCAN+rVV10 potentials and edges of a bulk crystal in our DFT code, 2 runs (3 to 6 atoms): 4 to 5 s each on 16 vCPUs (AMD EPYC).", "HSE06 band edges of a bulk crystal in our DFT code, 2 runs (3 to 6 atoms): 6 to 8 s each on 16 vCPUs (AMD EPYC).", "r²SCAN+rVV10 relaxation of a slab in our DFT code, 3 runs (24 to 66 atoms): 22 to 287 s each on 16 vCPUs (AMD EPYC, Intel Xeon).", "r²SCAN+rVV10 single point of a slab in our DFT code, 3 runs (24 to 66 atoms): 10 to 56 s each on 16 vCPUs (AMD EPYC)."]}